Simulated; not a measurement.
{"subject": "Diffusion of H along the Σ13 (31-40)[0001] symmetric tilt boundary of Ru (hcp)", "series": ["Solutes and the host's own atoms diffusing along the Σ13 (31-40)[0001] symmetric tilt boundary of Ru (hcp), in which the moving element changes", "Diffusion of H along grain boundaries of Ru (hcp), in which the boundary changes", "Diffusion of H along the Σ13 (31-40)[0001] symmetric tilt boundary of metals, in which the host changes"], "method": "Plane-wave PAW r²SCAN, at a cutoff of 510 eV, with no spin–orbit coupling, zero-point energy, tunnelling or entropy. The periodic cell has 144 sites and one defect, 8.5 Å from its images. Its size is fixed, as are the atoms at its second boundary, 12.0 Å away. The perfect crystal's cell has 96 sites, and meshes that are about as dense. A learned potential proposed the defect's forms and the hops between them, some of several atoms at once, within about 4.5 Å of the boundary. An optimiser of ours then relaxed on r²SCAN's forces the forms that might be lowest, and the forms and saddles of the lowest routes, aiming at 0.03 eV/Å, on 5 k-points and with a Gaussian smearing of 0.25 eV. Those runs had no spin. Hops in which atoms pass from site to site in a ring round the cell were left out. Each relaxed hop was traced from end to end, in steps that move no atom by more than about 0.7 Å, so a short one may have no points but its ends and its top. No frequencies were calculated. Each energy is a single point on 30 k-points, with a search for lower electronic states, extrapolated from a smearing of 0.15 eV. There the program solves a few k-points and interpolates to the rest, and the search's trials take a coarser mesh. The other methods are such single points on r²SCAN's deciding structures, on 30 k-points, scaled to their own volume of Ru: PBEsol (480 eV, lengths × 0.9954) and RPBE (480 eV, lengths × 1.0116). Lengths, charges and moments are r²SCAN's. A route is a chain of hops that carries H on without end, at least partly along the named direction, and its migration barrier is its highest point over that defect's lowest form. Each activation energy counts from the lowest state in its own cell, so where the boundary binds the mover it can have a higher one than the crystal and still carry more. An activation energy adds the cost of forming that defect from the lowest state of H in the same cell, with the host's atoms taken from or given to the perfect crystal. H was made to travel only as an interstitial.", "known_errors": "In random cases without a gap, a second search, twice as hard and on another potential, changed the easiest direction's value by 0.03 eV on average (2% of the mean value), and by over 0.1 eV in 4 of 32, and the other direction's by 0.02 eV on average (1% of the mean value), and by over 0.1 eV in 3 of 32. In tests, mostly of metals' grain boundaries, a new search in a cell of about twice the area changed the easiest direction's value by 0.15 eV on average (8% of the mean value), and by over 0.1 eV in 7 of 12, and the other direction's by 0.13 eV on average (6% of the mean value), and by over 0.1 eV in 3 of 11. One ordered boundary or interface at 0 K isn't a real one, which is more disordered and has many routes.", "lab_check": "This sort missed its lab check, of activation energies in metals. Differences between guests in one metal were off by 0.41 eV, or 148% of their measured size. Differences between metals' self-diffusion were off by 0.50 eV, or 54% of their measured size. Most guests' measurements are of the triple product, which includes segregation, and were compared with the route's top over the guest in the perfect crystal. The median of three of our higher-energy boundaries stood for a polycrystal. Each was taken in its easiest direction, though a real polycrystal needs the harder ones too.", "clean_boundary": {"method": "r²SCAN", "crystal": "hcp", "sigma": 13, "disorientation_deg": 27.8, "work_of_separation_J_m2": 5.06, "roomiest_hole_radius_A": 1.99, "roomiest_hole_radius_in_the_bulk_A": 1.89, "repeat_in_coincidence_cells": 1, "found_by": "A search of 13,219 trials on interatomic potentials, ranked by the learned PET-MAD, varied the grains' slide, the boundary's number of atoms and its repeat, at the crystal's composition. r²SCAN relaxed the lowest candidates, and this is the lowest of those that ended soundly, or the simplest that ties with it."}, "in_the_perfect_crystal": [{"defect": "H on a site", "searched": {"PET-MAD": {"starts": 5, "forms": 1}, "r²SCAN": {"forms": 1}}, "forms": [{"form": "A", "H": {"neighbours_A": {"Ru": [1.92, 1.93, 1.98, 1.98, 2.4]}, "next_atom_beyond_those_A": 3.05, "Voronoi_volume_A3": 11.5, "from_the_nearest_Ru_site_A": 1.4, "Bader_charge_e": -0.18}, "over_the_lowest_form_eV": {"r²SCAN": 0.0}}], "lowest_form_over_the_lowest_state_of_H_here_eV": {"r²SCAN": 2.39, "PBEsol": 2.6, "RPBE": 2.27}}, {"defect": "H as an interstitial", "searched": {"PET-MAD": {"starts": 23, "forms": 2, "paths": 16}, "r²SCAN": {"forms": 1, "paths": 1}}, "forms": [{"form": "A", "H": {"neighbours_A": {"Ru": [1.93, 1.93, 1.93, 1.93, 1.93, 1.93]}, "next_atom_beyond_those_A": 3.31, "Voronoi_volume_A3": 7.2, "Bader_charge_e": -0.23}, "over_the_lowest_form_eV": {"r²SCAN": 0.0}}], "lowest_form_over_the_lowest_state_of_H_here_eV": {"r²SCAN": 0.0, "PBEsol": 0.0, "RPBE": 0.0}, "main_hops": [{"hop": 1, "between_forms": ["A", "A"], "atoms_that_move_A": [["H", 2.13]], "H_at_the_top": {"neighbours_A": {"Ru": [1.67, 1.67, 1.67]}, "next_atom_beyond_those_A": 2.65, "Voronoi_volume_A3": 8.2, "Bader_charge_e": -0.23}, "top_over_its_two_ends_eV": {"r²SCAN": [0.52, 0.52]}, "top_over_the_lowest_form_eV": {"r²SCAN": 0.52}}], "lowest_route_in_any_direction": {"hops_in_a_repeat": 2, "repeat_A": 4.26, "highest_hop": 1, "migration_barrier_eV": {"r²SCAN": 0.52, "PBEsol": 0.58, "RPBE": 0.49}}}], "at_the_boundary": [{"defect": "H on a site", "searched": {"PET-MAD": {"starts": 29, "forms": 13}, "r²SCAN": {"forms": 1}}, "forms": [{"form": "A", "H": {"height_A": 0.24, "neighbours_A": {"Ru": [1.73, 1.83]}, "next_atom_beyond_those_A": 2.7, "Voronoi_volume_A3": 12.4, "from_the_nearest_Ru_site_A": 0.68, "Bader_charge_e": -0.18}, "over_the_lowest_form_eV": {"r²SCAN": 0.0}}], "lowest_form_over_the_lowest_state_of_H_here_eV": {"r²SCAN": 1.07, "PBEsol": 1.16, "RPBE": 1.03}}, {"defect": "H as an interstitial", "searched": {"PET-MAD": {"starts": 77, "forms": 21, "paths": 389}, "r²SCAN": {"forms": 5, "paths": 9, "further_tops_looked_at": 11}}, "forms": [{"form": "A", "H": {"height_A": 0.61, "neighbours_A": {"Ru": [1.89, 1.9, 1.91, 2.02, 2.09, 2.25]}, "next_atom_beyond_those_A": 3.2, "Voronoi_volume_A3": 8.3, "Bader_charge_e": -0.23}, "over_the_lowest_form_eV": {"r²SCAN": 0.0}}, {"form": "B", "H": {"height_A": 0.73, "neighbours_A": {"Ru": [1.83, 1.87, 1.87, 1.99]}, "next_atom_beyond_those_A": 2.26, "Voronoi_volume_A3": 8.7, "Bader_charge_e": -0.24}, "over_the_lowest_form_eV": {"r²SCAN": 0.03}}, {"form": "C", "H": {"height_A": 0.66, "neighbours_A": {"Ru": [1.81, 1.89, 1.9, 1.91]}, "next_atom_beyond_those_A": 2.49, "Voronoi_volume_A3": 9.3, "Bader_charge_e": -0.23}, "over_the_lowest_form_eV": {"r²SCAN": 0.06}}, {"form": "D", "H": {"height_A": 0.4, "neighbours_A": {"Ru": [1.84, 1.9, 1.96, 2.09]}, "next_atom_beyond_those_A": 2.44, "Voronoi_volume_A3": 9.3, "Bader_charge_e": -0.2}, "over_the_lowest_form_eV": {"r²SCAN": 0.07}}, {"form": "E", "H": {"height_A": 0.76, "neighbours_A": {"Ru": [1.92, 1.96, 2.01, 2.02, 2.25]}, "next_atom_beyond_those_A": 2.7, "Voronoi_volume_A3": 9.4, "Bader_charge_e": -0.2}, "over_the_lowest_form_eV": {"r²SCAN": 0.08}}], "lowest_form_over_the_lowest_state_of_H_here_eV": {"r²SCAN": 0.0, "PBEsol": 0.0, "RPBE": 0.0}, "main_hops": [{"hop": 1, "between_forms": ["B", "B"], "atoms_that_move_A": [["H", 0.67]], "H_at_the_top": {"height_A": 0.73, "neighbours_A": {"Ru": [1.81, 1.86, 1.96, 2.16, 2.16, 2.21]}, "next_atom_beyond_those_A": 3.1, "Voronoi_volume_A3": 8.6, "Bader_charge_e": -0.23}, "top_over_its_two_ends_eV": {"r²SCAN": [0.02, 0.02]}, "top_over_the_lowest_form_eV": {"r²SCAN": 0.05}}, {"hop": 2, "between_forms": ["E", "E"], "atoms_that_move_A": [["H", 1.22]], "H_at_the_top": {"height_A": 0.87, "neighbours_A": {"Ru": [1.91, 1.93, 1.97]}, "next_atom_beyond_those_A": 2.39, "Voronoi_volume_A3": 9.4, "Bader_charge_e": -0.18}, "top_over_its_two_ends_eV": {"r²SCAN": [0.03, 0.03]}, "top_over_the_lowest_form_eV": {"r²SCAN": 0.11}}, {"hop": 3, "between_forms": ["E", "B"], "atoms_that_move_A": [["H", 1.98]], "H_at_the_top": {"height_A": 0.07, "neighbours_A": {"Ru": [1.76, 1.77, 1.8]}, "next_atom_beyond_those_A": 2.22, "Voronoi_volume_A3": 9.6, "Bader_charge_e": -0.22}, "top_over_its_two_ends_eV": {"r²SCAN": [0.13, 0.18]}, "top_over_the_lowest_form_eV": {"r²SCAN": 0.21}}, {"hop": 4, "between_forms": ["A", "D"], "atoms_that_move_A": [["H", 2.81]], "H_at_the_top": {"height_A": 0.04, "neighbours_A": {"Ru": [1.7, 1.74, 1.76]}, "next_atom_beyond_those_A": 2.63, "Voronoi_volume_A3": 9.7, "Bader_charge_e": -0.25}, "top_over_its_two_ends_eV": {"r²SCAN": [0.29, 0.23]}, "top_over_the_lowest_form_eV": {"r²SCAN": 0.29}}, {"hop": 5, "between_forms": ["A", "D"], "atoms_that_move_A": [["H", 2.67]], "H_at_the_top": {"height_A": 0.59, "neighbours_A": {"Ru": [1.67, 1.67, 1.68]}, "next_atom_beyond_those_A": 2.62, "Voronoi_volume_A3": 9.3, "Bader_charge_e": -0.25}, "top_over_its_two_ends_eV": {"r²SCAN": [0.76, 0.69]}, "top_over_the_lowest_form_eV": {"r²SCAN": 0.76}}], "lowest_route_along_[0001]": {"hops_in_a_repeat": 4, "repeat_A": {"[0001]": 4.26, "[5-720]": 0.0}, "highest_hop": 3, "migration_barrier_eV": {"r²SCAN": 0.21, "PBEsol": 0.24, "RPBE": 0.2}}, "lowest_route_along_[5-720]": {"hops_in_a_repeat": 4, "repeat_A": {"[0001]": 0.0, "[5-720]": 9.75}, "highest_hop": 5, "migration_barrier_eV": {"r²SCAN": 0.76, "PBEsol": 0.86, "RPBE": 0.72}}}], "result": {"in the perfect crystal": {"carried_in_r²SCAN_by": "H as an interstitial", "activation_energy_eV": {"r²SCAN": 0.52, "PBEsol": 0.58, "RPBE": 0.49}}, "along [0001]": {"carried_in_r²SCAN_by": "H as an interstitial", "activation_energy_eV": {"r²SCAN": 0.21, "PBEsol": 0.24, "RPBE": 0.2}}, "along [5-720]": {"carried_in_r²SCAN_by": "H as an interstitial", "activation_energy_eV": {"r²SCAN": 0.76, "PBEsol": 0.86, "RPBE": 0.72}}, "segregation_energy_eV_negative_if_bound": {"r²SCAN": -0.22, "PBEsol": -0.21, "RPBE": -0.19}, "easiest_top_over_the_lowest_state_in_the_perfect_crystal_eV": {"r²SCAN": -0.01, "PBEsol": 0.03, "RPBE": 0.0}, "easiest_direction_less_the_perfect_crystal_eV": {"r²SCAN": -0.31, "PBEsol": -0.35, "RPBE": -0.3}, "agreement": "The methods agree on the sign. In r²SCAN, PBEsol and RPBE the activation energy is lower along the boundary. They span 0.05 eV, or 14% of the largest.", "with_the_segregation_energy_counted": {"about": "That difference plus the segregation energy is the change in the activation energy of the flux of H, while it's dilute and in equilibrium with the perfect crystal. A strongly bound one soon fills its sites, and then gains less.", "easiest_direction_less_the_perfect_crystal_eV": {"r²SCAN": -0.53, "PBEsol": -0.56, "RPBE": -0.49}, "agreement": "The methods agree on the sign. In r²SCAN, PBEsol and RPBE that flux has a lower activation energy along the boundary. They span 0.07 eV, or 13% of the largest."}, "log10_rates": {"about": "The common logarithm of (kT/h) exp(−E/kT), per second, with that activation energy as E. The prefactor is assumed, and entropies and correlation are left out, so it may be off by a few powers of ten.", "at_100_C": {"easiest direction": {"r²SCAN": 10.1, "PBEsol": 9.6, "RPBE": 10.2, "spread": 0.6}, "perfect crystal": {"r²SCAN": 5.9, "PBEsol": 5.1, "RPBE": 6.3, "spread": 1.2}}, "at_400_C": {"easiest direction": {"r²SCAN": 11.6, "PBEsol": 11.4, "RPBE": 11.6, "spread": 0.2}, "perfect crystal": {"r²SCAN": 9.3, "PBEsol": 8.8, "RPBE": 9.5, "spread": 0.7}}}}, "structures": {"of": "H as an interstitial, at the boundary, relaxed in r²SCAN", "cell_A": [[8.5247, 0.0, 0.0], [4.2623, 9.7498, 0.0], [0.0, 0.0, 23.9904]], "boundary_at_z_A": 12.0, "symbols": "Ru Ru Ru Ru Ru Ru Ru Ru Ru Ru Ru Ru Ru Ru Ru Ru Ru Ru Ru Ru Ru Ru Ru Ru Ru Ru Ru Ru Ru Ru Ru Ru Ru Ru Ru Ru Ru Ru Ru Ru Ru Ru Ru Ru Ru Ru Ru Ru Ru Ru Ru Ru Ru Ru Ru Ru Ru Ru Ru Ru Ru Ru Ru Ru Ru Ru Ru Ru Ru Ru Ru Ru Ru Ru Ru Ru Ru Ru Ru Ru Ru Ru Ru Ru Ru Ru Ru Ru Ru Ru Ru Ru Ru Ru Ru Ru Ru Ru Ru Ru Ru Ru Ru Ru Ru Ru Ru Ru Ru Ru Ru Ru Ru Ru Ru Ru Ru Ru Ru Ru Ru Ru Ru Ru Ru Ru Ru Ru Ru Ru Ru Ru Ru Ru Ru Ru Ru Ru Ru Ru Ru Ru Ru Ru H", "lowest_form_A": [[3.2, 2.25, 0.56], [1.07, 8.08, 0.67], [3.2, 9.56, 0.87], [1.07, 5.43, 0.98], [3.2, 6.9, 1.82], [1.07, 2.8, 1.96], [1.07, 7.67, 22.03], [3.2, 2.03, 22.17], [1.07, 0.56, 23.01], [3.2, 4.69, 23.12], [1.07, 3.2, 23.32], [3.2, 7.13, 23.43], [7.46, 2.25, 0.56], [5.33, 8.08, 0.67], [7.46, 9.56, 0.87], [5.33, 5.43, 0.98], [7.46, 6.9, 1.82], [5.33, 2.8, 1.96], [5.33, 7.67, 22.03], [7.46, 2.03, 22.17], [5.33, 0.56, 23.01], [7.46, 4.69, 23.12], [5.33, 3.2, 23.32], [7.46, 7.13, 23.43], [3.2, 4.31, 2.22], [1.07, 0.19, 2.48], [3.2, 1.64, 3.04], [1.07, 7.29, 3.23], [3.2, 8.79, 3.58], [1.07, 4.68, 3.74], [3.2, 6.15, 4.32], [1.07, 2.05, 4.53], [3.2, 3.55, 4.86], [1.07, 9.19, 5.08], [3.2, 0.92, 5.62], [1.07, 6.55, 5.81], [3.2, 8.06, 6.17], [1.07, 3.94, 6.37], [3.2, 5.42, 6.91], [1.07, 1.31, 7.13], [3.2, 2.82, 7.46], [1.07, 8.46, 7.67], [3.21, 0.18, 8.23], [1.07, 5.82, 8.41], [3.2, 7.33, 8.75], [1.07, 3.23, 8.95], [3.2, 4.67, 9.5], [1.05, 0.54, 9.73], [3.21, 2.08, 10.03], [1.08, 7.7, 10.17], [3.19, 9.17, 11.0], [1.07, 5.05, 11.13], [3.2, 6.53, 11.33], [1.06, 2.63, 11.43], [1.06, 7.49, 12.56], [3.23, 1.68, 12.68], [1.05, 0.16, 12.93], [3.19, 4.32, 13.0], [1.06, 2.85, 13.83], [3.2, 6.95, 13.96], [1.06, 5.44, 14.22], [3.19, 9.56, 14.49], [1.07, 8.11, 15.04], [3.2, 2.46, 15.24], [1.07, 0.96, 15.58], [3.2, 5.07, 15.74], [1.06, 3.6, 16.32], [3.2, 7.7, 16.53], [1.06, 6.19, 16.86], [3.2, 0.56, 17.08], [1.06, 8.82, 17.62], [3.2, 3.19, 17.82], [1.07, 1.69, 18.18], [3.2, 5.8, 18.37], [1.07, 4.32, 18.92], [3.2, 8.43, 19.13], [1.07, 6.93, 19.46], [3.2, 1.28, 19.67], [1.07, 9.56, 20.25], [3.2, 3.92, 20.42], [1.07, 2.42, 20.76], [3.2, 6.51, 20.95], [1.07, 5.07, 21.51], [3.2, 9.19, 21.78], [7.46, 4.31, 2.22], [5.33, 0.19, 2.48], [7.46, 1.64, 3.04], [5.33, 7.29, 3.23], [7.46, 8.79, 3.58], [5.33, 4.68, 3.74], [7.46, 6.15, 4.32], [5.33, 2.05, 4.53], [7.46, 3.55, 4.86], [5.33, 9.19, 5.08], [7.46, 0.92, 5.62], [5.33, 6.55, 5.81], [7.46, 8.06, 6.17], [5.33, 3.94, 6.37], [7.46, 5.42, 6.91], [5.33, 1.31, 7.13], [7.46, 2.82, 7.46], [5.33, 8.46, 7.67], [7.46, 0.18, 8.24], [5.33, 5.82, 8.41], [7.46, 7.33, 8.76], [5.33, 3.23, 8.95], [7.46, 4.67, 9.51], [5.34, 0.55, 9.77], [7.46, 2.07, 10.03], [5.33, 7.7, 10.17], [7.49, 9.14, 11.01], [5.33, 5.05, 11.12], [7.46, 6.52, 11.32], [5.34, 2.62, 11.43], [5.33, 7.48, 12.56], [7.46, 1.67, 12.67], [5.34, 0.18, 12.88], [7.46, 4.31, 12.99], [5.33, 2.85, 13.82], [7.46, 6.95, 13.96], [5.33, 5.44, 14.22], [7.46, 9.56, 14.5], [5.33, 8.11, 15.04], [7.46, 2.46, 15.24], [5.33, 0.96, 15.58], [7.46, 5.07, 15.74], [5.33, 3.6, 16.32], [7.46, 7.7, 16.53], [5.33, 6.19, 16.86], [7.46, 0.56, 17.08], [5.33, 8.82, 17.62], [7.46, 3.19, 17.82], [5.33, 1.68, 18.18], [7.46, 5.8, 18.37], [5.33, 4.32, 18.92], [7.46, 8.43, 19.13], [5.33, 6.93, 19.46], [7.46, 1.28, 19.67], [5.33, 9.56, 20.25], [7.46, 3.92, 20.42], [5.33, 2.42, 20.76], [7.46, 6.51, 20.95], [5.33, 5.07, 21.51], [7.46, 9.19, 21.78], [1.99, 0.76, 11.38]], "top_of_the_easiest_route_A": [[3.2, 2.25, 0.56], [1.07, 8.08, 0.67], [3.2, 9.56, 0.87], [1.07, 5.43, 0.98], [3.2, 6.9, 1.82], [1.07, 2.8, 1.96], [1.07, 7.67, 22.03], [3.2, 2.03, 22.17], [1.07, 0.56, 23.01], [3.2, 4.69, 23.12], [1.07, 3.2, 23.32], [3.2, 7.13, 23.43], [7.46, 2.25, 0.56], [5.33, 8.08, 0.67], [7.46, 9.56, 0.87], [5.33, 5.43, 0.98], [7.46, 6.9, 1.82], [5.33, 2.8, 1.96], [5.33, 7.67, 22.03], [7.46, 2.03, 22.17], [5.33, 0.56, 23.01], [7.46, 4.69, 23.12], [5.33, 3.2, 23.32], [7.46, 7.13, 23.43], [3.2, 4.31, 2.21], [1.07, 0.19, 2.48], [3.2, 1.64, 3.04], [1.07, 7.29, 3.23], [3.2, 8.8, 3.57], [1.07, 4.69, 3.74], [3.2, 6.16, 4.32], [1.07, 2.06, 4.52], [3.2, 3.56, 4.86], [1.07, 9.19, 5.07], [3.2, 0.93, 5.62], [1.07, 6.56, 5.81], [3.21, 8.07, 6.17], [1.07, 3.95, 6.37], [3.2, 5.43, 6.91], [1.08, 1.32, 7.12], [3.21, 2.82, 7.46], [1.08, 8.47, 7.67], [3.21, 0.19, 8.24], [1.08, 5.84, 8.41], [3.21, 7.34, 8.76], [1.08, 3.24, 8.95], [3.2, 4.69, 9.51], [1.1, 0.58, 9.75], [3.21, 2.08, 10.04], [1.08, 7.72, 10.17], [3.3, 9.24, 10.91], [1.06, 5.07, 11.12], [3.2, 6.55, 11.33], [1.08, 2.63, 11.43], [0.97, 7.4, 12.59], [3.2, 1.67, 12.66], [1.06, 0.18, 12.86], [3.18, 4.31, 12.98], [1.06, 2.84, 13.82], [3.18, 6.93, 13.96], [1.05, 5.41, 14.24], [3.2, 9.56, 14.5], [1.06, 8.1, 15.03], [3.19, 2.45, 15.24], [1.06, 0.95, 15.58], [3.19, 5.05, 15.75], [1.06, 3.58, 16.33], [3.19, 7.69, 16.53], [1.06, 6.18, 16.86], [3.19, 0.55, 17.08], [1.06, 8.82, 17.62], [3.19, 3.18, 17.82], [1.06, 1.68, 18.18], [3.19, 5.8, 18.37], [1.06, 4.31, 18.92], [3.19, 8.43, 19.13], [1.06, 6.92, 19.46], [3.19, 1.27, 19.67], [1.06, 9.56, 20.25], [3.19, 3.92, 20.42], [1.06, 2.41, 20.76], [3.19, 6.51, 20.95], [1.06, 5.07, 21.51], [3.2, 9.19, 21.78], [7.46, 4.31, 2.21], [5.33, 0.19, 2.48], [7.46, 1.64, 3.04], [5.33, 7.29, 3.23], [7.46, 8.8, 3.57], [5.33, 4.69, 3.74], [7.46, 6.16, 4.32], [5.33, 2.06, 4.53], [7.46, 3.56, 4.86], [5.34, 9.19, 5.07], [7.47, 0.93, 5.61], [5.34, 6.56, 5.82], [7.47, 8.07, 6.17], [5.34, 3.95, 6.37], [7.47, 5.43, 6.91], [5.34, 1.32, 7.13], [7.47, 2.82, 7.46], [5.34, 8.47, 7.67], [7.48, 0.2, 8.24], [5.34, 5.83, 8.41], [7.47, 7.33, 8.76], [5.33, 3.24, 8.95], [7.47, 4.68, 9.5], [5.34, 0.57, 9.75], [7.47, 2.08, 10.02], [5.35, 7.72, 10.16], [7.48, 9.19, 11.01], [5.31, 5.06, 11.12], [7.43, 6.53, 11.32], [5.35, 2.62, 11.43], [5.31, 7.5, 12.56], [7.48, 1.68, 12.67], [5.33, 0.21, 12.9], [7.44, 4.31, 12.99], [5.32, 2.84, 13.82], [7.42, 6.93, 13.98], [5.31, 5.42, 14.22], [7.44, 9.54, 14.48], [5.32, 8.1, 15.04], [7.45, 2.45, 15.24], [5.32, 0.94, 15.58], [7.44, 5.05, 15.76], [5.32, 3.58, 16.32], [7.45, 7.69, 16.53], [5.32, 6.19, 16.86], [7.45, 0.55, 17.08], [5.32, 8.82, 17.62], [7.45, 3.18, 17.82], [5.32, 1.68, 18.18], [7.45, 5.8, 18.38], [5.32, 4.31, 18.92], [7.46, 8.43, 19.13], [5.32, 6.92, 19.46], [7.46, 1.27, 19.67], [5.32, 9.56, 20.25], [7.46, 3.92, 20.42], [5.33, 2.41, 20.76], [7.46, 6.51, 20.95], [5.32, 5.07, 21.51], [7.46, 9.19, 21.78], [1.94, 8.77, 11.93]]}, "run_times": ["search for forms and paths on the learned potential PET-MAD, 14 runs (96 to 145 atoms): 2 to 225 s each on 8 vCPUs (AMD EPYC, Intel Xeon).", "search for forms and paths on the learned potential PET-MAD (145 atoms): 3,578 s on 16 vCPUs (AMD EPYC).", "r²SCAN relaxations of forms, paths and saddles in the DFT code, 21 runs (144 to 145 atoms): 90 to 4,189 s each on 16 vCPUs (AMD EPYC, Intel Xeon).", "r²SCAN single point, with a search for lower electronic states, in the DFT code, 12 runs (144 to 145 atoms): 57 to 68 s each on one H100.", "PBEsol stresses of the perfect crystal, for its lattice, in the DFT code (2 atoms): 13 s on 16 vCPUs (AMD EPYC).", "PBEsol single point, with a search for lower electronic states, in the DFT code, 6 runs (144 to 145 atoms): 26 to 34 s each on one H100.", "RPBE stresses of the perfect crystal, for its lattice, in the DFT code (2 atoms): 13 s on 16 vCPUs (AMD EPYC).", "RPBE single point, with a search for lower electronic states, in the DFT code, 6 runs (144 to 145 atoms): 28 to 36 s each on one H100.", "r²SCAN relaxations of forms, paths and saddles in the DFT code, 3 runs (96 to 97 atoms): 325 to 997 s each on 8 vCPUs (AMD EPYC, Intel Xeon).", "r²SCAN single point, with a search for lower electronic states, in the DFT code, 4 runs (96 to 97 atoms): 584 to 987 s each on 8 vCPUs (AMD EPYC, Intel Xeon).", "PBEsol single point, with a search for lower electronic states, in the DFT code, 4 runs (96 to 97 atoms): 355 to 1,461 s each on 8 vCPUs (AMD EPYC, Intel Xeon).", "RPBE single point, with a search for lower electronic states, in the DFT code, 4 runs (96 to 97 atoms): 338 to 732 s each on 8 vCPUs (AMD EPYC, Intel Xeon)."]}